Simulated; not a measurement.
{"material": "I4₁md NbP(001) on Pmn2₁ Cu₂MgSiSe₄(110)", "family": "metals on semiconductors and insulators", "design": {"substrate": "Cu2MgSiSe4", "film": "NbP", "fit": 1}, "method": "One abrupt interface between two stoichiometric slabs in vacuum, at 0 K, with the film strained to the substrate. The bulk runs that line the slabs up are on that build too, but HSE06's edges are from an earlier one, and keep the places that they have there against the middle of r²SCAN+rVV10's gap. Indices are on the axes of each space group's standard setting. Each crystal was relaxed beforehand in r²SCAN+rVV10 in VASP. The learned potential PET-MAD ranked its faces and endings, and with D3 chose the arrangement, and but for magnetic metals and some other magnets set the film's thinning and inner displacements and each slab's far face, which DFT holds as they are. On earlier builds of our DFT code (PAW, 480 eV, dipole correction), r²SCAN+rVV10 first relaxed up to 6 Å on each side of the interface, and the same atoms of each slab alone, for up to three pairs of endings. The reported pair is the one that then had the highest work of separation less the cost of its two cuts, which is the potential's less what the bare slabs gain in DFT. The (001) of NbP is cut with its metal outermost. Wherever its bare slab's outer plane isn't yet wholly of P, the method starts that slab again with its outer bilayer slid and turned over, so that each Nb lies over an atom of P in the next bilayer, and each P over one of Nb. The film is then joined to the substrate again. PET-MAD, with D3, tries 48 placings of the two relaxed slabs as rigid bodies, and r²SCAN+rVV10 relaxes the best. That cell ends 0.26 J/m² below the first, so it's reported, and its positions from the learned potential are that placing's. In the reported joined cell, NbP's outer plane is wholly of P. The other bare slab is the search's own, and may not be its lowest. Band edges are those of the unstrained bulk crystals in HSE06, plus any spin–orbit shift, lined up by the atoms' potentials in each slab's middle, and followed to the interface along any field there. The spin–orbit shifts of Cu₂MgSiSe₄ are from r²SCAN in VASP.", "check_against_measurements": {"summary": "The barriers were compared with published measurements on 249 pairs, whatever face was measured and with a pair's two barriers related by its measured gap, and were 0.45 eV off for electrons and 0.53 for holes (root mean square), with the largest misses on wide gaps. Their differences between two substrates under one metal beat predicting none, though for electrons only narrowly without the gaps of over 5 eV, but those between two metals on one substrate didn't: they were 0.44 eV off against 0.38, though 70% of those measured at 0.2 eV or more had the right sign. The works were compared with those of 62 pairs, mostly from liquid drops on ceramics or glass and then raised by 28% (the median by which the solid metals' calculated surface energies exceed their liquids' measured surface tensions), and were 0.76 J/m² too high on average, most of all on nitrides, SiC and diamond, and their differences were worse than predicting none (1.04 against 0.54 J/m²). The dipole is unchecked. Where two metals' barriers were calculated to differ by 0.65 eV or more, the measured difference was typically a third of that, so a ranking of metals is the calculation's, and may not hold in real contacts. The 25 electron barriers that were calculated at 0.6 eV or less, with 1.5 eV or more for holes, were 0.5 eV too low on average. About a fifth of the library was added after this comparison: most of its magnets, ordered alloys and semimetals, every crystal of over 24 atoms, and those with Pr, Nd or a noble gas. Eleven electron barriers with those metals, seven of them Cr's, were then 0.77 eV off, or 0.43 without Cr on BN, which was 2.2 eV too low. Three more were stopped unfinished.", "properties": {"electron barrier": {"bar": "missed, with an error in a change of substrate of 0.63 eV, against a bar of 0.40 and 1.31 for predicting no change", "least_change_taken_as_resolved": "0.65 eV"}, "hole barrier": {"bar": "missed, with an error in a change of substrate of 0.80 eV, against a bar of 0.40 and 1.71 for predicting no change", "least_change_taken_as_resolved": "0.8 eV"}}, "failed": {"a barrier's change between two metals on one substrate": "an error of 0.44 eV, against a bar of 0.40 and 0.38 for predicting no change", "work of separation": "an error in a change of 1.04 J/m², against a bar of 0.45 and 0.54 for predicting no change"}}, "known_limit": "Against measurements of liquid metals on crystals with a gap, this method's works of separation did worse than predicting no change. They are those of ideal, clean faces, and can be many times the measured ones, above all on diamond, SiC and nitrides.", "warnings": ["Nothing tests how far the two crystals would react in time, or whether this interface could be grown. Other faces, endings or oxygen contents can give very different values."], "caution": "Some of these results are doubtful; see the notes after them.", "substrate": {"formula": "Cu2MgSiSe4", "space_group": "Pmn2_1", "lattice_lengths_A": [7.916, 6.763, 6.495], "face": "(110)", "cells_in_the_ending": 1, "outer_planes_before_relaxing": "MgSe, CuSe at 0.4 Å, CuSe at 1.3 Å, SiSe at 1.8 Å", "on_the_relaxed_bare_face": "each element's outermost atom lies at a depth of 0.0 Å for Se, 1.0 Å for Cu, 1.0 Å for Mg and 1.7 Å for Si", "hse06_gap_eV": 2.12, "r2scan_rvv10_gap_without_spin_orbit_coupling_eV": 1.35, "spin_orbit_coupling_included": true, "bare_ionisation_energy_eV": 5.65, "bare_electron_affinity_eV": 3.53}, "film": {"formula": "NbP", "space_group": "I4_1md", "lattice_lengths_A": [3.334, 3.334, 11.399], "face": "(001)", "cells_in_the_ending": 1, "outer_planes_before_relaxing": "Nb, P at 0.9 Å, Nb at 2.8 Å", "on_the_relaxed_bare_face": "each element's outermost atom lies at a depth of 0.0 Å for P and 0.9 Å for Nb", "note": "The lattice lengths are the unstrained crystal's, and the bare levels the strained film's.", "bare_work_function_eV": 4.6}, "fit": "6 cells of NbP(001) on 1 of Cu₂MgSiSe₄(110), in 67.6 Å² and 140 atoms; the film is strained by +4.1% and −2.6% in the plane and −0.5% along its normal", "values": {"electron_barrier_eV": 1.22, "hole_barrier_eV": 0.9, "work_of_separation_J_per_m2": 0.52, "shortest_distance_across_A": 2.44, "interface_dipole_eV": -0.15}, "standard_errors": {}, "definitions": {"electron_barrier_eV": "The substrate's conduction edge less the Fermi level.", "hole_barrier_eV": "The Fermi level less the substrate's valence edge.", "work_of_separation_J_per_m2": "The energy to part the interface into two relaxed slabs, with the film still strained.", "shortest_distance_across_A": "The shortest distance between an atom of the substrate and one of the film.", "interface_dipole_eV": "How far joining raises the film's levels against the substrate's, from where a common vacuum level puts them."}, "search": ["the learned potential PET-MAD, with D3's dispersion, relaxed 32 placings, and has a work of separation of 1.83 J/m² for the first joined cell, against its own bare slabs", "Cu₂MgSiSe₄ ends, before relaxing and in one cell of its face, in MgSe, CuSe at 0.4 Å, CuSe at 1.3 Å, SiSe at 1.8 Å", "NbP ends, before relaxing and in one cell of its face, in Nb, P at 0.9 Å, Nb at 2.8 Å"], "other_endings": [], "bonding": "shortest distance across 2.44 Å (P–Cu, the film's atom first); contacts within 1.17 times their covalent radii and 0.7 Å of both atoms' shortest: P–Cu 1.5 per nm² at 2.44 Å, P–Mg 1.5 per nm² at 2.73 Å, Nb–Se 3.0 per nm² at 2.93–3.31 Å, Nb–Mg 1.5 per nm² at 2.99 Å", "structure": {"cell_A": [[6.495, 0.0, 0.0], [0.0, 10.411, 0.0], [0.0, 0.0, 53.76]], "symbols": "Mg Se Cu Se Cu Se Si Se Se Si Se Cu Se Cu Se Mg Mg Se Cu Se Cu Se Si Se Se Si Se Cu Se Cu Se Mg Mg Se Cu Se Cu Se Si Se Se Si Se Cu Se Cu Se Mg Mg Se Cu Se Cu Se Si Se Se Si Se Cu Se Cu Se Mg Mg Se Cu Se Cu Se Si Se Se Si Se Cu Se Cu Se Mg P Nb P Nb P Nb P Nb P Nb P Nb P Nb P Nb P Nb P Nb P Nb P Nb P Nb P Nb P Nb P Nb P Nb P Nb P Nb P Nb P Nb P Nb P Nb P Nb P Nb P Nb P Nb P Nb P Nb P Nb", "substrate_atoms": 80, "positions_from_the_learned_potential_A": [[6.12, 7.32, 8.29], [3.87, 6.82, 7.27], [3.12, 8.77, 8.32], [0.9, 9.46, 7.84], [6.1, 3.32, 9.23], [3.95, 3.35, 8.42], [3.26, 5.42, 8.97], [0.95, 5.29, 9.02], [4.3, 10.22, 9.75], [0.1, 10.11, 9.86], [0.98, 1.76, 10.27], [3.43, 2.02, 10.3], [4.07, 6.18, 11.02], [6.49, 6.36, 10.96], [0.73, 8.61, 11.5], [3.32, 8.62, 11.52], [0.08, 2.63, 12.49], [3.99, 2.6, 12.54], [3.24, 4.85, 12.9], [0.86, 5.07, 12.91], [6.49, 9.43, 13.64], [4.1, 9.46, 13.85], [3.3, 1.18, 14.2], [1.01, 1.09, 14.3], [4.26, 5.82, 14.85], [0.06, 5.74, 14.95], [0.86, 7.86, 15.29], [3.24, 7.9, 15.5], [4.1, 1.85, 16.24], [6.49, 2.06, 16.24], [0.74, 4.32, 16.61], [3.33, 4.29, 16.65], [0.08, 8.65, 17.64], [3.99, 8.61, 17.68], [3.24, 0.46, 18.04], [0.86, 0.68, 18.05], [6.49, 5.03, 18.78], [4.1, 5.07, 19.0], [3.3, 7.2, 19.34], [1.01, 7.11, 19.44], [4.26, 1.43, 19.99], [0.06, 1.35, 20.09], [0.86, 3.47, 20.43], [3.24, 3.51, 20.65], [4.1, 7.87, 21.38], [6.49, 8.08, 21.39], [0.74, 10.34, 21.75], [3.33, 10.3, 21.79], [0.08, 4.26, 22.78], [3.99, 4.22, 22.82], [3.24, 6.48, 23.18], [0.86, 6.7, 23.19], [6.49, 0.64, 23.92], [4.1, 0.68, 24.14], [3.3, 2.8, 24.48], [1.01, 2.72, 24.58], [4.26, 7.45, 25.13], [0.06, 7.37, 25.23], [0.86, 9.49, 25.58], [3.24, 9.53, 25.79], [4.1, 3.47, 26.52], [6.49, 3.69, 26.53], [0.75, 5.94, 26.88], [3.31, 5.9, 26.89], [0.07, 10.3, 27.91], [3.96, 10.33, 27.94], [3.23, 2.2, 28.45], [0.83, 2.34, 28.38], [0.14, 6.54, 29.11], [4.21, 6.75, 29.14], [3.36, 8.82, 29.57], [1.05, 8.72, 29.69], [4.22, 3.2, 30.41], [0.04, 3.09, 30.44], [0.73, 5.18, 30.95], [2.91, 5.15, 30.2], [4.14, 9.46, 31.59], [6.36, 10.16, 31.12], [0.64, 1.71, 32.16], [2.88, 1.18, 31.11], [0.59, 0.19, 46.49], [2.22, 8.87, 45.62], [5.47, 0.19, 43.7], [0.59, 8.87, 42.75], [5.46, 1.93, 40.85], [0.59, 0.2, 39.91], [0.59, 1.93, 38.04], [2.22, 0.2, 37.15], [2.22, 3.67, 34.46], [0.59, 8.88, 35.32], [0.59, 7.13, 46.49], [2.22, 5.4, 45.62], [5.47, 7.13, 43.7], [0.59, 5.4, 42.75], [5.46, 8.88, 40.85], [0.59, 7.14, 39.91], [0.59, 8.88, 38.04], [2.22, 7.14, 37.15], [5.46, 3.67, 34.46], [0.59, 5.41, 35.32], [0.59, 3.66, 46.49], [2.22, 1.92, 45.62], [5.47, 3.66, 43.7], [0.59, 1.93, 42.75], [5.46, 5.41, 40.85], [0.59, 3.67, 39.91], [0.59, 5.41, 38.04], [2.22, 3.67, 37.15], [5.46, 0.2, 34.46], [3.84, 1.93, 35.32], [3.84, 0.19, 46.49], [5.47, 8.87, 45.62], [2.22, 0.19, 43.7], [3.84, 8.87, 42.75], [2.22, 1.93, 40.85], [3.84, 0.2, 39.91], [3.84, 1.93, 38.04], [5.46, 0.2, 37.15], [2.22, 0.2, 34.46], [0.59, 1.94, 35.32], [3.84, 7.13, 46.49], [5.47, 5.4, 45.62], [2.22, 7.13, 43.7], [3.84, 5.4, 42.75], [2.22, 8.88, 40.85], [3.84, 7.14, 39.91], [3.84, 8.88, 38.04], [5.46, 7.14, 37.15], [2.22, 7.14, 34.46], [3.84, 8.88, 35.32], [3.84, 3.66, 46.49], [5.47, 1.92, 45.62], [2.22, 3.66, 43.7], [3.84, 1.93, 42.75], [2.22, 5.41, 40.85], [3.84, 3.67, 39.91], [3.84, 5.41, 38.04], [5.46, 3.67, 37.15], [5.46, 7.14, 34.46], [3.84, 5.41, 35.32]], "relaxed_positions_A": [[6.12, 7.32, 8.29], [3.87, 6.82, 7.27], [3.12, 8.77, 8.32], [0.9, 9.46, 7.84], [6.1, 3.32, 9.23], [3.95, 3.35, 8.42], [3.26, 5.42, 8.97], [0.95, 5.29, 9.02], [4.3, 10.22, 9.75], [0.1, 10.11, 9.86], [0.98, 1.76, 10.27], [3.43, 2.02, 10.3], [4.07, 6.18, 11.02], [6.49, 6.36, 10.96], [0.73, 8.61, 11.5], [3.32, 8.62, 11.52], [0.08, 2.63, 12.49], [3.99, 2.6, 12.54], [3.24, 4.85, 12.9], [0.86, 5.07, 12.91], [6.49, 9.43, 13.64], [4.1, 9.46, 13.85], [3.3, 1.18, 14.2], [1.01, 1.09, 14.3], [4.26, 5.82, 14.85], [0.06, 5.74, 14.95], [0.86, 7.86, 15.29], [3.24, 7.9, 15.5], [4.1, 1.85, 16.24], [6.49, 2.06, 16.24], [0.74, 4.32, 16.61], [3.33, 4.29, 16.65], [0.08, 8.65, 17.64], [3.99, 8.61, 17.68], [3.24, 0.46, 18.04], [0.86, 0.68, 18.05], [6.49, 5.03, 18.78], [4.1, 5.07, 19.0], [3.3, 7.2, 19.34], [1.01, 7.11, 19.44], [4.26, 1.43, 19.99], [0.06, 1.35, 20.09], [0.86, 3.47, 20.43], [3.24, 3.51, 20.65], [4.1, 7.87, 21.38], [6.49, 8.08, 21.39], [0.74, 10.34, 21.75], [3.33, 10.3, 21.79], [0.08, 4.26, 22.78], [3.99, 4.22, 22.82], [3.24, 6.48, 23.18], [0.86, 6.7, 23.19], [6.49, 0.64, 23.92], [4.1, 0.68, 24.14], [3.3, 2.8, 24.48], [1.01, 2.72, 24.58], [4.26, 7.45, 25.13], [0.06, 7.37, 25.23], [0.86, 9.49, 25.58], [3.24, 9.53, 25.79], [4.1, 3.47, 26.52], [6.49, 3.69, 26.53], [0.7, 5.97, 26.94], [3.26, 5.88, 26.85], [0.03, 10.29, 27.95], [3.92, 10.27, 27.99], [3.22, 2.15, 28.38], [0.83, 2.36, 28.36], [0.01, 6.69, 29.15], [4.08, 6.68, 29.14], [3.21, 8.76, 29.57], [0.92, 8.8, 29.86], [4.24, 3.1, 30.33], [0.05, 3.18, 30.37], [0.72, 5.26, 30.95], [2.95, 5.06, 30.39], [4.06, 9.24, 31.62], [6.31, 9.97, 31.79], [0.88, 1.69, 31.92], [3.51, 1.35, 32.02], [0.67, 0.15, 46.1], [2.3, 8.83, 45.22], [5.54, 0.15, 43.3], [0.67, 8.83, 42.36], [5.54, 1.9, 40.45], [0.67, 0.16, 39.51], [0.67, 1.9, 37.65], [2.29, 0.16, 36.79], [2.36, 3.61, 34.07], [0.66, 8.86, 34.9], [0.67, 7.09, 46.1], [2.3, 5.36, 45.22], [5.54, 7.1, 43.3], [0.67, 5.36, 42.36], [5.54, 8.84, 40.45], [0.67, 7.11, 39.51], [0.67, 8.83, 37.64], [2.3, 7.1, 36.76], [5.5, 3.63, 34.06], [0.68, 5.31, 34.87], [0.67, 3.62, 46.1], [2.3, 1.89, 45.22], [5.54, 3.63, 43.3], [0.67, 1.89, 42.36], [5.54, 5.37, 40.45], [0.67, 3.63, 39.51], [0.67, 5.37, 37.64], [2.28, 3.64, 36.76], [5.55, 0.16, 34.03], [3.95, 1.86, 34.94], [3.92, 0.15, 46.1], [5.54, 8.83, 45.22], [2.3, 0.15, 43.3], [3.92, 8.83, 42.36], [2.29, 1.9, 40.45], [3.92, 0.16, 39.51], [3.92, 1.9, 37.64], [5.55, 0.15, 36.76], [2.3, 0.16, 34.17], [0.67, 1.93, 34.84], [3.92, 7.09, 46.1], [5.54, 5.36, 45.22], [2.3, 7.1, 43.3], [3.92, 5.36, 42.36], [2.29, 8.84, 40.45], [3.92, 7.11, 39.51], [3.92, 8.84, 37.65], [5.54, 7.1, 36.76], [2.28, 7.1, 34.07], [3.92, 8.81, 34.89], [3.92, 3.62, 46.1], [5.54, 1.89, 45.22], [2.3, 3.63, 43.3], [3.92, 1.89, 42.36], [2.29, 5.37, 40.45], [3.92, 3.63, 39.51], [3.92, 5.37, 37.64], [5.55, 3.65, 36.76], [5.57, 7.09, 34.07], [3.92, 5.4, 34.92]], "largest_force_eV_per_A": 0.056}, "notes_on_the_results": {"warnings": ["The joined cell has rearranged, moving an atom of Nb in NbP by 2.0 Å, and another search could end elsewhere.", "Alone, the slab of NbP has rearranged, moving an atom of Nb by 2.0 Å, much as in the joined cell. Its bare levels are that slab's, and the work is measured against it.", "The new slab is one more start, and not a search of the face's reconstructions, and the second joined cell is one more placing. A lower joined cell would have a higher work, and could have another line-up and dipole. The comparison with measurements had each search's own bare slabs and joined cell, so it doesn't test a work that is found this way."]}, "run_times": ["structure search with the learned potential PET-MAD and D3 (140 atoms): 257 s on 16 vCPUs (AMD EPYC).", "r²SCAN+rVV10 potentials and edges of a bulk crystal in our DFT code (16 atoms): 14 s on 16 vCPUs (AMD EPYC).", "HSE06 band edges of a bulk crystal in our DFT code (16 atoms): 12 s on 16 vCPUs (Intel Xeon).", "r²SCAN+rVV10 relaxation of a slab in our DFT code, 3 runs (60 to 140 atoms): 99 to 805 s each on 16 vCPUs (AMD EPYC).", "r²SCAN+rVV10 single point of a slab in our DFT code (140 atoms): 813 s on 60 vCPUs (Intel Xeon).", "r²SCAN+rVV10 single point of a slab in our DFT code, 2 runs (60 to 80 atoms): 51 to 151 s each on 16 vCPUs (AMD EPYC).", "r²SCAN+rVV10 single point of a slab in our DFT code, 2 runs (140 atoms): 291 to 356 s each on 32 vCPUs (AMD EPYC, Intel Xeon).", "r²SCAN+rVV10 single point of a slab in our DFT code (80 atoms): 81 s on 16 vCPUs (AMD EPYC).", "r²SCAN+rVV10 single point of a slab in our DFT code, 2 runs (60 atoms): 96 to 169 s each on 8 vCPUs (AMD EPYC, Intel Xeon).", "potentials and band edges of a bulk crystal in our DFT code, in r²SCAN+rVV10 (16 atoms): 12 s on 16 vCPUs (Intel Xeon).", "r²SCAN+rVV10 relaxation of a slab in our DFT code (60 atoms): 135 s on 8 vCPUs (AMD EPYC).", "search of a film's placings with the learned potential PET-MAD and D3 (140 atoms): 56 s on 16 vCPUs (Intel Xeon).", "r²SCAN+rVV10 relaxation of a slab in our DFT code (140 atoms): 1,044 s on 16 vCPUs (Intel Xeon).", "HSE06 band edges of Cu₂MgSiSe₄, at listed points and over the zone, in our DFT code (16 atoms): 19 s on 16 vCPUs (AMD EPYC)."]}